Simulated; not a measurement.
{"property": "ideal shear strength", "host": "MgF2", "host_structure": "rutile-type", "load": "shear on (0 1 0) along [0 0 1]", "series": ["Ideal strengths of rutile-type MgF2", "The ideal strength of rutile-type crystals in shear on (0 1 0) along [0 0 1]"], "definition": "The crystal's (0 1 0) planes, whose normal is z, are sheared evenly towards [0 0 1], which is x, with its atoms and the other five stresses relaxed. The ideal strength is the first peak of the true stress against the engineering strain, along a path that keeps the cell's periodicity and the symmetry that the load leaves. It is an upper bound for a crystal with no defects, and real ones usually fail far below it.", "method": "r²SCAN, PBEsol and RPBE each relaxed the crystal and followed its own path, in VASP 6.6.1 (a patched build), in a cell of 6 atoms with 432 k-points and Gaussian smearing of 0.07 eV. All values are from plane waves to 600 eV and the PAW datasets Mg and F_GW_new. Stresses were corrected for the basis's Pulay stress. An optimiser of ours relaxed whatever the load's symmetry leaves free, until what was left should change the stress by about 1% or 0.02 GPa, though a point, even the peak, can be some 6% high where the crystal is about to give way. The highest point was then nudged, within that symmetry, and relaxed again more tightly. A fall of under 2% or 0.03 GPa isn't counted as a peak. The peak is the highest calculated point, so its strain can be off by half a step, and its stress can be about 2% low. HSE06 is a single point at r²SCAN's peak, on 54 k-points. Its stress is the slope of its energy along that path, with r²SCAN's change to the finer mesh added, so it only estimates its own peak. The runs had no spin. r²SCAN's path was tested near its highest stress, and further back if it was unstable there. The test took the phonons by finite displacements (Phonopy), at the 6 wavevectors of a supercell of 36 atoms with 21 k-points, and long waves in every direction from the elastic constants under that stress. It misses instabilities at other wavevectors, and any that has healed by that strain. Wavevectors are in the conventional cell's reciprocal vectors. Gaps are those on the k-mesh. There is no spin–orbit coupling, zero-point motion or temperature.", "known_errors": "On the cases calculated so far, the main method missed its check against published measurements, most of them taken from abstracts or at second hand: a crystal's lowest limit in shear differed from the stress at an indenter's first pop-in by 38% (1.9 GPa) at the median of 22 crystals, and was the higher in 12, and the order was right in 83% of the pairs whose measurements differ by over 30%. In a sample of cases, a finer k-mesh with less smearing moved most peaks by under 1%, but several metals' by up to 7%. Where a curve pauses, the mesh can also decide whether that pause counts as the first peak, and so change the value severalfold. Single points in a second code, our DFT code, on the same structures gave most peak stresses within 2%, and all over 1 GPa within 6%. Where PBEsol's peak was estimated in the same way as HSE06's, as a test, it missed that functional's own by 1% at the median, but by over 10% in a few cases.", "peak_stress_GPa": {"r2SCAN": 14.1, "PBEsol": 12.7, "RPBE": 11.2, "HSE06": 13.8}, "agreement": "The methods span 2.9 GPa, or 22% of their mean size.", "strain_at_the_peak_percent": {"r2SCAN": 37.1, "PBEsol": 36.8, "RPBE": 33.3}, "how_the_path_ends": {"r2SCAN, PBEsol and RPBE": "The stress passes through a smooth peak."}, "earlier_instability": "In r²SCAN no tested phonon or long wave is clearly unstable at a strain of 31.5%, where the stress is 96% of its highest.", "peak_stress_over_modulus_under_this_load_r2SCAN": 0.241, "unstrained_crystal": {"space_group": "P4_2/mnm (136)", "conventional_cell_to_which_the_indices_refer": {"r2SCAN": {"a_ang": 4.61, "c_ang": 3.035}, "PBEsol": {"a_ang": 4.632, "c_ang": 3.056}, "RPBE": {"a_ang": 4.77, "c_ang": 3.125}}, "modulus_under_this_load_from_the_elastic_constants_r2SCAN_GPa": 58, "the_same_from_a_parabola_through_the_path's_first_three_points_r2SCAN_GPa": 59, "structure_r2SCAN": {"cell_ang": [[0.0, 4.61, 0.0], [0.0, 0.0, 4.61], [3.035, 0.0, 0.0]], "atoms_ang": ["Mg 0.000 0.000 0.000", "Mg 1.518 2.305 2.305", "F 0.000 1.397 1.397", "F 0.000 3.214 3.214", "F 1.518 0.908 3.702", "F 1.518 3.702 0.908"]}}, "path_r2SCAN": {"columns": ["strain_percent", "stress_GPa", "energy_meV_per_atom", "volume_change_percent", "strain_along_z_percent", "the_Mg–F_bond_that_stretches_most_ang", "gap_eV"], "rows": ["0.0 | 0.0 | 0.0 | 0.0 | 0.0 | 1.975 | 8.1", "1.4 | 0.82 | 0.4 | 0.0 | 0.0 | 1.975 | 8.1", "3.5 | 2.04 | 2.4 | 0.0 | 0.1 | 1.976 | 8.09", "7.0 | 4.03 | 9.5 | 0.1 | 0.3 | 1.98 | 8.04", "10.5 | 5.92 | 21.3 | 0.2 | 0.6 | 1.986 | 7.96", "14.0 | 7.69 | 37.4 | 0.3 | 1.0 | 1.994 | 7.87", "17.5 | 9.29 | 57.6 | 0.4 | 1.4 | 2.005 | 7.76", "21.0 | 10.7 | 81.6 | 0.5 | 1.8 | 2.018 | 7.65", "24.5 | 11.9 | 109.0 | 0.6 | 2.1 | 2.034 | 7.54", "28.0 | 12.8 | 139.3 | 0.7 | 2.6 | 2.051 | 7.42", "31.5 | 13.6 | 171.9 | 0.7 | 2.9 | 2.071 | 7.3", "35.0 | 14.0 | 206.4 | 0.8 | 3.3 | 2.095 | 7.17", "37.1 | 14.1 | 228.0 | 1.0 | 3.8 | 2.115 | 7.08", "38.5 | 14.1 | 242.2 | 1.0 | 3.9 | 2.126 | 7.04", "40.2 | 13.9 | 260.6 | 1.3 | 4.3 | 2.151 | 6.97", "42.0 | 13.2 | 278.8 | 2.0 | 5.0 | 2.197 | 6.89"]}, "tests_of_stability_r2SCAN": {"columns": ["strain_percent", "lowest_phonon", "stiffness_of_the_softest_long_wave_GPa"], "rows": ["31.5 | 2.83 THz at Γ | 14.9"]}, "path_PBEsol_strain_percent_and_stress_GPa": "0.0 0.0; 1.4 0.73; 3.5 1.83; 7.0 3.62; 10.5 5.32; 14.0 6.92; 17.5 8.36; 21.0 9.63; 24.5 10.7; 28.0 11.6; 31.5 12.3; 35.0 12.6; 36.8 12.7; 38.5 12.6; 40.2 12.2; 42.0 11.4", "path_RPBE_strain_percent_and_stress_GPa": "0.0 0.0; 1.4 0.68; 3.5 1.68; 7.0 3.32; 10.5 4.87; 14.0 6.29; 17.5 7.6; 21.0 8.73; 24.5 9.72; 28.0 10.5; 31.5 11.1; 33.3 11.2; 35.0 11.1; 35.9 11.0; 36.8 10.5; 38.5 8.92", "at_the_highest_stress_r2SCAN": {"space_group": "P2_1/c (14)", "stresses_xx_yy_zz_yz_xz_xy_GPa_tension_positive": [0.0, 0.0, 0.01, 0.0, 14.1, 0.0], "bonds_in_the_cell_with_their_lengths_unstrained_and_here_ang": ["4 Mg–F: 1.98 to 2.12", "4 Mg–F: 1.99 to 2.11", "4 Mg–F: 1.99 to 1.89"], "structure": {"cell_ang": [[0.0, 4.751, 0.0], [1.71, 0.0, 4.786], [2.866, 0.0, 0.0]], "atoms_ang": ["Mg 0.000 0.000 0.000", "Mg 2.288 2.376 2.393", "F 0.695 1.517 1.299", "F 1.015 3.234 3.487", "F 2.983 0.858 3.692", "F 1.593 3.893 1.094"]}}, "gaps_there_on_HSE06's_mesh_eV": {"HSE06": 8.47, "r2SCAN": 7.08}, "run_times": ["r²SCAN relaxation of the crystal, in VASP (6 atoms): 260 s on 16 vCPUs (AMD EPYC).", "r²SCAN relaxations along the path, in VASP (6 atoms): 887 s on 16 vCPUs (Intel Xeon).", "HSE06 single point at the peak, in VASP (6 atoms): 157 s on 32 vCPUs (AMD EPYC).", "r²SCAN single point at the peak, in VASP (6 atoms): 18 s on 16 vCPUs (Intel Xeon).", "r²SCAN phonons and stiffness of the unstrained crystal, in VASP (24 atoms): 352 s on 32 vCPUs (Intel Xeon).", "r²SCAN phonons and stiffness of the strained crystal, in VASP (36 atoms): 1,375 s on 32 vCPUs (AMD EPYC).", "PBEsol relaxation of the crystal, in VASP (6 atoms): 31 s on 16 vCPUs (AMD EPYC).", "PBEsol relaxations along the path, in VASP (6 atoms): 623 s on 16 vCPUs (Intel Xeon).", "RPBE relaxation of the crystal, in VASP (6 atoms): 34 s on 16 vCPUs (AMD EPYC).", "RPBE relaxations along the path, in VASP (6 atoms): 457 s on 16 vCPUs (AMD EPYC)."]}